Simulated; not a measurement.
{"formula": "RhSF", "space_group": "P3m1", "property": "phonon spectrum", "method": {"name": "harmonic phonons by finite displacements in r²SCAN+rVV10", "program": "The DFT code for the forces and phonopy 4.13 for the interpolation, with our own scripts for the force constants and sums", "known_error": "In our tests of r²SCAN on insulators without moments, the highest optical frequency at Γ, without any longitudinal shift, was typically 1.3% from the measured one (91 crystals) and the entropy at 298 K 1.2% (62), with nine in ten within about 6 and 4%, but one soft polar mode was 30% too low."}, "notes": ["The force constants are from frozen waves at 8 distinct wavevectors, on a superlattice that is at least 9 Å across.", "The LO–TO splitting is from Born charges and ε∞ found by perturbation theory with r²SCAN.", "The sums over the modes are given whether or not the crystal survives to each temperature, and leave out anharmonicity and thermal expansion.", "An instability between the calculated wavevectors could be missed, as could a weak one to a uniform strain.", "The Debye temperature is that of a Debye spectrum with the same mean frequency, and can lie far from the usual one, which rests on the sound waves.", "The dispersion's lines are in the reciprocal axes of the conventional cell, and run from Γ up to the wave that doubles the primitive cell. A point with * is interpolated, which is least sure for the lowest branches, and can make a real mode imaginary. At ζ = 0 the longitudinal modes have their shift for that direction. On a superlattice under 10 Å across, a low mode with * can be off by half or more, as one was in our test of HfVGe.", "The remaining notes are on the crystal's structure and ground state.", "In our tests on compounds of Rh, Ir, Pd, Pt or Au with oxygen or a halogen, the gap in r²SCAN+rVV10 was typically 30 to 50% narrower than HSE06's, which may itself be too wide."], "caution": "Some of these results are doubtful; see the notes after them.", "values": {"has_imaginary_modes": false, "highest_frequency_cm-1": 480, "optical_frequencies_at_gamma_cm-1": [254, 254, 330, 394, 394, 472], "frequencies_at_zone_boundary_cm-1": {"A": [41, 41, 65, 253, 253, 356, 398, 398, 480], "L": [139, 156, 224, 242, 254, 304, 372, 386, 441], "M": [144, 160, 226, 242, 252, 307, 377, 380, 444]}, "dispersion_cm-1": {"(ζ, 0, 0)": {"ζ = 0": [0, 0, 0, 254, 314, 330, 394, 398, 472], "ζ = 1/8*": [27, 46, 86, 257, 301, 336, 389, 402, 460], "ζ = 1/4": [72, 100, 158, 256, 279, 337, 382, 400, 441], "ζ = 3/8*": [119, 144, 209, 246, 261, 321, 378, 384, 441], "ζ = 1/2": [144, 160, 226, 242, 252, 307, 377, 380, 444]}, "(ζ, ζ, 0)": {"ζ = 0": [0, 0, 0, 254, 314, 330, 394, 398, 472], "ζ = 1/6*": [69, 127, 172, 263, 272, 330, 382, 400, 431], "ζ = 1/4": [117, 176, 203, 254, 260, 314, 376, 389, 421], "ζ = 1/3*": [141, 176, 218, 245, 260, 315, 360, 393, 414], "ζ = 1/2": [144, 160, 226, 242, 252, 307, 377, 380, 444]}, "(0, 0, ζ)": {"ζ = 0": [0, 0, 0, 254, 254, 368, 394, 394, 472], "ζ = 1/8*": [16, 16, 24, 253, 253, 366, 395, 395, 473], "ζ = 1/4*": [29, 29, 45, 253, 253, 361, 396, 396, 476], "ζ = 3/8*": [38, 38, 60, 253, 253, 357, 398, 398, 479], "ζ = 1/2": [41, 41, 65, 253, 253, 356, 398, 398, 480]}}, "density_of_states": {"bin_width_cm-1": 25, "percent_of_modes": [0, 2, 3, 3, 4, 7, 6, 3, 5, 3, 17, 2, 7, 4, 4, 16, 5, 8, 1, 0]}, "mean_frequency_cm-1": 274, "mean_frequency_by_element_cm-1": {"Rh": 205, "S": 352, "F": 265}, "debye_temperature_of_the_mean_frequency_K": 525, "widest_gap_cm-1": 15, "branch_groups": [{"branches": 3, "range_cm-1": [0, 226], "kinetic_energy_percent": {"Rh": 71, "S": 15, "F": 14}}, {"branches": 5, "range_cm-1": [241, 404], "kinetic_energy_percent": {"F": 52, "S": 35, "Rh": 13}}, {"branches": 1, "range_cm-1": [413, 480], "kinetic_energy_percent": {"S": 78, "Rh": 21}}], "zero_point_energy_meV_per_atom": 50.9, "vibrational_free_energy_meV_per_atom": {"50 K": 51, "100 K": 49, "200 K": 38, "298 K": 18, "600 K": -81, "1000 K": -271}, "vibrational_entropy_J_per_K_mol_atoms": {"50 K": 1.6, "100 K": 5.7, "200 K": 15.2, "298 K": 23.1, "600 K": 39.1, "1000 K": 51.5}, "isochoric_heat_capacity_J_per_K_mol_atoms": {"50 K": 3.2, "100 K": 9.4, "200 K": 17.9, "298 K": 21.2, "600 K": 23.9, "1000 K": 24.6}, "isochoric_specific_heat_at_298_K_J_per_g_K": 0.414, "mean_on_site_force_constant_N_per_m": {"Rh": 335, "S": 254, "F": 83}, "rms_displacement_along_one_axis_at_298_K_Å": {"Rh": 0.083, "S": 0.087, "F": 0.107}, "rms_displacement_along_one_axis_at_0_K_Å": {"Rh": 0.034, "S": 0.044, "F": 0.062}, "rms_displacement_by_axis_at_298_K_Å": {"Rh": {"c": 0.106, "perpendicular to c": 0.068}, "S": {"c": 0.107, "perpendicular to c": 0.075}, "F": {"c": 0.113, "perpendicular to c": 0.105}}}, "structure": {"cell": {"a": 3.276, "c": 4.817}, "sites": [["Rh", "1a", 0, 0, 0], ["S", "1b", "1/3", "2/3", 0.2467], ["F", "1c", "2/3", "1/3", 0.7524]], "relaxed_in": "r²SCAN+rVV10", "starting_structure": "a guess, made by putting other elements into another crystal's structure, and relaxing or resizing it with learned potentials"}, "ground_state": {"method": "r²SCAN+rVV10", "program": "dft", "energy_above_hull_meV_per_atom": 0, "magnetic_order": "none"}, "notes_on_the_results": {"notes": ["The optical frequencies at Γ are without the shift of the longitudinal modes, which takes none above the highest.", "The zone's boundary is listed only where a wave doubles the cell. The softest mode there has 70% of its kinetic energy on Rh and 21% on S, and moves the atoms mostly perpendicular to c.", "The displacements are rough, since they rest on long waves that slide layers, chains or molecules past one another."]}, "run_times": {"this_property": ["r²SCAN+rVV10 single point, 16 runs: from 12 s (3 atoms, 864 k-points) to 29 s (6 atoms, 432 k-points) on 4 vCPUs (AMD EPYC), summing to 5.8 min.", "r²SCAN+rVV10 single point, 28 runs: from 9 s (6 atoms, 432 k-points) to 18 s (12 atoms, 216 k-points) on 16 vCPUs (AMD EPYC), summing to 6.1 min.", "r²SCAN DFPT permittivity and Born charges with their ground state (3 atoms, 384 k-points, further k-points of its own for the field's response): 7 s on 4 vCPUs (AMD EPYC).", "phonopy, phonon spectrum and thermal properties from given force constants (3 atoms): 3 s on 4 vCPUs (AMD EPYC).", "phonopy, phonon density of states from given force constants (3 atoms): 2 s on 4 vCPUs (AMD EPYC).", "phonopy, phonon dispersion from given force constants (3 atoms): 2 s on 4 vCPUs (AMD EPYC).", "Together these used 2.0 vCPU-hours."]}}